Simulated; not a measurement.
{"material": "I-42d SiO₂(110) on P6₃mc ZnO(10-10)", "family": "junctions of semiconductors and insulators", "design": {"substrate": "ZnO", "film": "SiO2 I-42d", "fit": 1}, "method": "One abrupt interface between two stoichiometric slabs in vacuum, at 0 K, with the film strained to the substrate. Indices are on the axes of each space group's standard setting. Each crystal was relaxed beforehand in r²SCAN+rVV10 in VASP. The learned potential PET-MAD ranked its faces and endings, and with D3 chose the arrangement, and but for magnetic metals and some other magnets set the film's thinning and inner displacements and each slab's far face, which DFT holds as they are. r²SCAN+rVV10 in our DFT code (PAW, 480 eV, dipole correction) relaxed up to 6 Å on each side of the interface, and the same atoms of each slab alone, for up to three pairs of endings. The values are those of the pair with the highest work of separation less the cost of its two cuts, which is the potential's less what the bare slabs gain in DFT. Band edges are those of the unstrained bulk crystals in HSE06, plus any spin–orbit shift from r²SCAN in VASP, lined up by the atoms' potentials in each slab's middle, and followed to the interface along any field there.", "check_against_measurements": {"summary": "The valence offsets were compared with published measurements on 103 pairs, whatever face was measured, and the conduction offsets on 40, many of them derived from measured gaps. They were 0.91 and 0.93 eV off (root mean square). Half of the valence offsets were within 0.38 eV, but 19 missed by over 1 eV, and the worst by 3.9 eV. Sorted afterwards, those with a face that is said to be made neutral by a partly filled plane, or with a warning of a field, did no better than predicting no change, and those with a gap of over 6 eV were about 1.2 eV off. The work and the dipole are unchecked. About a fifth of the library was added after this comparison: most of its magnets, ordered alloys and semimetals, every crystal of over 24 atoms, and those with Pr, Nd or a noble gas.", "properties": {"valence offset": {"bar": "missed, with a mean error in a change of 0.92 eV, against a bar of 0.35 and 1.76 for predicting no change", "least_change_taken_as_resolved": "0.95 eV"}, "conduction offset": {"bar": "missed, with a mean error in a change of 0.70 eV, against a bar of 0.35 and 1.42 for predicting no change", "least_change_taken_as_resolved": "0.95 eV"}}}, "known_limit": "Our DFT code often warns that a k-mesh, which is shifted off Γ, lacks the crystal's symmetry. For 107 bulk crystals with that warning, the HSE06 gaps were within 0.1 eV of VASP's. Its effect on the slabs is untested.", "warnings": ["Nothing tests how far the two crystals would react in time, or whether this interface could be grown. Other faces, endings or oxygen contents can give very different values."], "caution": "Some of these results are doubtful; see the notes after them.", "substrate": {"formula": "ZnO", "space_group": "P6_3mc", "lattice_lengths_A": [3.232, 3.232, 5.202], "face": "(10-10)", "cells_in_the_ending": 1, "outer_planes_before_relaxing": "ZnO, ZnO at 0.9 Å, ZnO at 2.8 Å", "on_the_relaxed_bare_face": "each element's outermost atom lies at a depth of 0.0 Å for O and 0.3 Å for Zn", "hse06_gap_eV": 2.52, "r2scan_rvv10_gap_without_spin_orbit_coupling_eV": 1.19, "spin_orbit_coupling_included": true, "bare_ionisation_energy_eV": 7.07, "bare_electron_affinity_eV": 4.55}, "film": {"formula": "SiO2", "space_group": "I-42d", "lattice_lengths_A": [4.886, 4.886, 7.298], "face": "(110)", "cells_in_the_ending": 1, "outer_planes_before_relaxing": "O, Si at 0.5 Å, O at 1.0 Å, O at 1.7 Å", "on_the_relaxed_bare_face": "each element's outermost atom lies at a depth of 0.0 Å for O and 1.1 Å for Si", "note": "The lattice lengths are the unstrained crystal's, and the bare levels the strained film's.", "hse06_gap_eV": 7.83, "r2scan_rvv10_gap_without_spin_orbit_coupling_eV": 6.53, "spin_orbit_coupling_included": false, "bare_ionisation_energy_eV": 9.74, "bare_electron_affinity_eV": 1.92}, "fit": "2 cells of SiO₂(110) on 3 of ZnO(10-10), with [1-11] along [0001], in 50.4 Å² and 162 atoms; the film is strained by +4.6% and −4.3% in the plane and +0.0% along its normal", "values": {"valence_offset_eV": -2.22, "conduction_offset_eV": 3.09, "work_of_separation_J_per_m2": 0.78, "shortest_distance_across_A": 1.65, "interface_dipole_eV": 0.45, "alignment": "straddling (type I), with the lower conduction edge in ZnO and the higher valence edge in ZnO"}, "standard_errors": {}, "definitions": {"valence_offset_eV": "The film's valence edge less the substrate's.", "conduction_offset_eV": "The film's conduction edge less the substrate's.", "work_of_separation_J_per_m2": "The energy to part the interface into two relaxed slabs, with the film still strained.", "shortest_distance_across_A": "The shortest distance between an atom of the substrate and one of the film.", "interface_dipole_eV": "How far joining raises the film's levels against the substrate's, from where a common vacuum level puts them."}, "search": ["the learned potential PET-MAD, with D3's dispersion, relaxed 32 placings, and has a work of separation of 0.79 J/m² for this one", "ZnO ends, before relaxing and in one cell of its face, in ZnO, ZnO at 0.9 Å, ZnO at 2.8 Å", "SiO₂ ends, before relaxing and in one cell of its face, in O, Si at 0.5 Å, O at 1.0 Å, O at 1.7 Å"], "other_endings": [], "bonding": "shortest distance across 1.65 Å (Si–O, the film's atom first); contacts within 1.17 times their covalent radii and 0.7 Å of both atoms' shortest: Si–O 2.0 per nm² at 1.65 Å, O–Zn 2.0 per nm² at 1.90 Å", "structure": {"cell_A": [[0.0, 5.202, 0.0], [-9.696, 0.0, 0.0], [0.0, 0.0, 53.76]], "symbols": "Zn O Zn O Zn O Zn O Zn O Zn O Zn O Zn O Zn O Zn O Zn O Zn O Zn O Zn O Zn O Zn O Zn O Zn O Zn O Zn O Zn O Zn O Zn O Zn O Zn O Zn O Zn O Zn O Zn O Zn O Zn O Zn O Zn O Zn O Zn O Zn O Zn O Zn O Zn O Zn O Zn O Zn O Zn O Zn O Zn O Zn O Zn O Zn O O Si O O Si O O Si O O Si O O Si O O Si O O Si O O Si O O Si O O Si O O Si O O Si O O Si O O Si O O Si O O Si O O Si O O Si O O Si O O Si O O Si O O Si O", "substrate_atoms": 96, "positions_from_the_learned_potential_A": [[-4.86, 5.03, 7.29], [-4.85, 3.22, 6.96], [-3.23, 2.61, 7.76], [-3.24, 0.64, 7.89], [-3.23, 5.19, 9.79], [-3.23, 3.23, 9.72], [-4.85, 2.62, 10.64], [-4.85, 0.64, 10.67], [-4.85, 0.0, 12.52], [-4.85, 3.23, 12.52], [-3.23, 2.6, 13.46], [-3.23, 0.63, 13.46], [-3.23, 0.0, 15.32], [-3.23, 3.23, 15.32], [-4.85, 2.6, 16.26], [-4.85, 0.63, 16.26], [-4.85, 0.0, 18.12], [-4.85, 3.23, 18.12], [-3.23, 2.6, 19.05], [-3.23, 0.63, 19.05], [-3.23, 0.0, 20.92], [-3.23, 3.23, 20.92], [-4.85, 2.6, 21.85], [-4.85, 0.63, 21.85], [-4.86, 0.01, 23.74], [-4.8, 3.24, 23.69], [-6.48, 2.6, 24.56], [-6.44, 0.66, 24.63], [-3.38, 5.16, 26.55], [-3.19, 3.21, 26.53], [-4.91, 2.49, 27.11], [-4.82, 0.69, 27.49], [-1.62, 5.03, 7.29], [-1.62, 3.22, 6.96], [-0.0, 2.61, 7.76], [-0.01, 0.64, 7.89], [-0.0, 5.19, 9.79], [-0.0, 3.23, 9.72], [-1.62, 2.62, 10.64], [-1.62, 0.64, 10.67], [-1.62, 0.0, 12.52], [-1.62, 3.23, 12.52], [-0.0, 2.6, 13.46], [-0.0, 0.63, 13.46], [-0.0, 0.0, 15.32], [-0.0, 3.23, 15.32], [-1.62, 2.6, 16.26], [-1.62, 0.63, 16.26], [-1.62, 0.0, 18.12], [-1.62, 3.23, 18.12], [-0.0, 2.6, 19.05], [-0.0, 0.63, 19.05], [-0.0, 0.0, 20.92], [-0.0, 3.23, 20.92], [-1.62, 2.6, 21.85], [-1.62, 0.63, 21.85], [-1.64, 5.19, 23.7], [-1.6, 3.22, 23.73], [-3.22, 2.58, 24.6], [-3.22, 0.61, 24.71], [-9.61, 0.08, 26.47], [-0.09, 3.36, 26.57], [-1.61, 2.52, 27.31], [-1.64, 0.54, 27.68], [-8.09, 5.03, 7.29], [-8.08, 3.22, 6.96], [-6.47, 2.61, 7.76], [-6.47, 0.64, 7.89], [-6.47, 5.19, 9.79], [-6.47, 3.23, 9.72], [-8.08, 2.62, 10.64], [-8.08, 0.64, 10.67], [-8.08, 0.0, 12.52], [-8.08, 3.23, 12.52], [-6.46, 2.6, 13.46], [-6.46, 0.63, 13.46], [-6.46, 0.0, 15.32], [-6.46, 3.23, 15.32], [-8.08, 2.6, 16.26], [-8.08, 0.63, 16.26], [-8.08, 0.0, 18.12], [-8.08, 3.23, 18.12], [-6.46, 2.6, 19.05], [-6.46, 0.63, 19.05], [-6.46, 0.0, 20.92], [-6.46, 3.23, 20.92], [-8.08, 2.6, 21.85], [-8.08, 0.63, 21.85], [-8.06, 0.05, 23.75], [-8.11, 3.27, 23.71], [-9.67, 2.62, 24.69], [-0.06, 0.66, 24.6], [-6.52, 0.11, 26.73], [-6.33, 3.39, 26.31], [-7.95, 2.88, 27.42], [-8.16, 1.1, 26.99], [-4.95, 0.63, 46.8], [-4.52, 1.9, 46.11], [-3.05, 2.54, 46.03], [-5.43, 2.82, 45.16], [-6.99, 2.88, 44.73], [-2.44, 1.74, 43.62], [-2.49, 4.33, 44.15], [-6.99, 0.26, 43.05], [-5.44, 0.12, 42.61], [-3.03, 0.06, 41.72], [-4.56, 5.06, 41.27], [-4.88, 3.57, 40.72], [-4.88, 0.97, 40.15], [-4.57, 2.46, 39.59], [-3.03, 2.66, 39.15], [-5.45, 2.66, 38.26], [-6.99, 2.46, 37.82], [-2.45, 0.97, 37.27], [-2.45, 3.57, 36.69], [-6.99, 5.06, 36.14], [-5.45, 0.06, 35.7], [-3.03, 0.06, 34.81], [-4.56, 5.06, 34.37], [-4.85, 3.61, 33.72], [-4.77, 1.02, 33.24], [-4.55, 2.49, 32.59], [-3.07, 2.81, 31.97], [-5.53, 2.62, 31.32], [-7.12, 2.61, 31.11], [-2.27, 1.17, 30.12], [-2.07, 3.74, 29.54], [-7.98, 5.14, 29.72], [-7.37, 4.33, 28.49], [-0.11, 0.63, 46.8], [-9.36, 1.9, 46.11], [-7.9, 2.54, 46.03], [-0.58, 2.82, 45.16], [-2.14, 2.88, 44.73], [-7.29, 1.74, 43.62], [-7.33, 4.33, 44.15], [-2.14, 0.26, 43.05], [-0.6, 0.12, 42.61], [-7.88, 0.06, 41.72], [-9.41, 5.06, 41.27], [-0.03, 3.57, 40.72], [-0.03, 0.97, 40.15], [-9.41, 2.46, 39.59], [-7.88, 2.66, 39.15], [-0.61, 2.66, 38.26], [-2.14, 2.46, 37.82], [-7.3, 0.97, 37.27], [-7.3, 3.57, 36.69], [-2.14, 5.06, 36.14], [-0.61, 0.06, 35.7], [-7.88, 0.06, 34.81], [-9.41, 5.06, 34.37], [-9.65, 3.56, 33.82], [-0.25, 0.94, 33.3], [-9.42, 2.36, 32.77], [-7.86, 2.13, 32.47], [-0.53, 2.72, 31.4], [-2.01, 2.63, 30.79], [-7.45, 1.48, 29.96], [-7.64, 4.14, 30.97], [-1.46, 0.07, 29.26], [-9.61, 0.07, 29.65]], "relaxed_positions_A": [[-4.86, 5.03, 7.29], [-4.85, 3.22, 6.96], [-3.23, 2.61, 7.76], [-3.24, 0.64, 7.89], [-3.23, 5.19, 9.79], [-3.23, 3.23, 9.72], [-4.85, 2.62, 10.64], [-4.85, 0.64, 10.67], [-4.85, 0.0, 12.52], [-4.85, 3.23, 12.52], [-3.23, 2.6, 13.46], [-3.23, 0.63, 13.46], [-3.23, 0.0, 15.32], [-3.23, 3.23, 15.32], [-4.85, 2.6, 16.26], [-4.85, 0.63, 16.26], [-4.85, 0.0, 18.12], [-4.85, 3.23, 18.12], [-3.23, 2.6, 19.05], [-3.23, 0.63, 19.05], [-3.23, 0.0, 20.92], [-3.23, 3.23, 20.92], [-4.85, 2.6, 21.85], [-4.85, 0.63, 21.85], [-4.87, 0.01, 23.74], [-4.8, 3.24, 23.69], [-6.48, 2.6, 24.55], [-6.45, 0.65, 24.65], [-3.39, 5.15, 26.54], [-3.2, 3.2, 26.54], [-4.92, 2.49, 27.12], [-4.82, 0.69, 27.5], [-1.62, 5.03, 7.29], [-1.62, 3.22, 6.96], [-0.0, 2.61, 7.76], [-0.01, 0.64, 7.89], [-0.0, 5.19, 9.79], [-0.0, 3.23, 9.72], [-1.62, 2.62, 10.64], [-1.62, 0.64, 10.67], [-1.62, 0.0, 12.52], [-1.62, 3.23, 12.52], [0.0, 2.6, 13.46], [0.0, 0.63, 13.46], [0.0, 0.0, 15.32], [0.0, 3.23, 15.32], [-1.62, 2.6, 16.26], [-1.62, 0.63, 16.26], [-1.62, 0.0, 18.12], [-1.62, 3.23, 18.12], [0.0, 2.6, 19.05], [0.0, 0.63, 19.05], [0.0, 0.0, 20.92], [0.0, 3.23, 20.92], [-1.62, 2.6, 21.85], [-1.62, 0.63, 21.85], [-1.64, 5.19, 23.7], [-1.6, 3.22, 23.73], [-3.22, 2.58, 24.6], [-3.21, 0.61, 24.71], [-9.61, 0.07, 26.47], [-0.08, 3.34, 26.57], [-1.61, 2.51, 27.3], [-1.64, 0.53, 27.68], [-8.09, 5.03, 7.29], [-8.08, 3.22, 6.96], [-6.47, 2.61, 7.76], [-6.47, 0.64, 7.89], [-6.47, 5.19, 9.79], [-6.47, 3.23, 9.72], [-8.08, 2.62, 10.64], [-8.08, 0.64, 10.67], [-8.08, 0.0, 12.52], [-8.08, 3.23, 12.52], [-6.46, 2.6, 13.46], [-6.46, 0.63, 13.46], [-6.46, 0.0, 15.32], [-6.46, 3.23, 15.32], [-8.08, 2.6, 16.26], [-8.08, 0.63, 16.26], [-8.08, 0.0, 18.12], [-8.08, 3.23, 18.12], [-6.46, 2.6, 19.05], [-6.46, 0.63, 19.05], [-6.46, 0.0, 20.92], [-6.46, 3.23, 20.92], [-8.08, 2.6, 21.85], [-8.08, 0.63, 21.85], [-8.06, 0.05, 23.75], [-8.11, 3.27, 23.71], [-9.67, 2.63, 24.68], [-0.05, 0.66, 24.61], [-6.52, 0.1, 26.72], [-6.35, 3.37, 26.3], [-7.96, 2.86, 27.43], [-8.17, 1.06, 27.1], [-4.95, 0.63, 46.77], [-4.51, 1.9, 46.08], [-3.04, 2.54, 46.01], [-5.43, 2.82, 45.13], [-6.99, 2.88, 44.71], [-2.44, 1.73, 43.6], [-2.48, 4.33, 44.13], [-6.99, 0.26, 43.02], [-5.44, 0.11, 42.58], [-3.03, 0.06, 41.69], [-4.56, 5.06, 41.25], [-4.87, 3.57, 40.69], [-4.88, 0.97, 40.12], [-4.56, 2.45, 39.57], [-3.03, 2.66, 39.13], [-5.45, 2.66, 38.24], [-6.99, 2.45, 37.79], [-2.45, 0.97, 37.24], [-2.45, 3.57, 36.67], [-6.99, 5.05, 36.11], [-5.45, 0.06, 35.67], [-3.03, 0.06, 34.78], [-4.56, 5.06, 34.34], [-4.85, 3.6, 33.71], [-4.77, 1.02, 33.22], [-4.55, 2.49, 32.57], [-3.06, 2.8, 31.97], [-5.53, 2.64, 31.3], [-7.12, 2.62, 31.1], [-2.26, 1.16, 30.12], [-2.06, 3.74, 29.54], [-7.97, 5.13, 29.7], [-7.32, 4.27, 28.53], [-0.1, 0.63, 46.77], [-9.36, 1.9, 46.08], [-7.89, 2.54, 46.01], [-0.58, 2.82, 45.13], [-2.14, 2.88, 44.71], [-7.28, 1.73, 43.6], [-7.33, 4.33, 44.13], [-2.14, 0.26, 43.02], [-0.59, 0.11, 42.58], [-7.88, 0.06, 41.69], [-9.41, 5.06, 41.25], [-0.03, 3.57, 40.69], [-0.03, 0.97, 40.12], [-9.41, 2.45, 39.57], [-7.87, 2.66, 39.13], [-0.6, 2.66, 38.24], [-2.14, 2.45, 37.79], [-7.3, 0.97, 37.24], [-7.3, 3.57, 36.67], [-2.14, 5.05, 36.11], [-0.6, 0.06, 35.67], [-7.88, 0.06, 34.78], [-9.41, 5.06, 34.34], [-9.66, 3.55, 33.81], [-0.25, 0.94, 33.27], [-9.41, 2.37, 32.75], [-7.84, 2.14, 32.47], [-0.51, 2.72, 31.38], [-2.0, 2.62, 30.78], [-7.46, 1.48, 29.97], [-7.66, 4.16, 30.99], [-1.45, 0.06, 29.25], [-9.6, 0.05, 29.63]], "largest_force_eV_per_A": 0.052}, "notes_on_the_results": {"warnings": ["The joined cell has rearranged, moving an atom of O in SiO₂ by 2.1 Å, and another search could end elsewhere.", "Alone, the slab of SiO₂ has rearranged, moving an atom of O by 2.6 Å. Its bare levels are that slab's, and the work is measured against it."]}, "run_times": ["structure search with the learned potential PET-MAD and D3 (162 atoms): 542 s on 16 vCPUs (AMD EPYC).", "r²SCAN+rVV10 potentials and edges of a bulk crystal in our DFT code, 2 runs (4 to 6 atoms): 4 to 6 s each on 16 vCPUs (AMD EPYC).", "HSE06 band edges of a bulk crystal in our DFT code, 2 runs (4 to 6 atoms): 8 to 13 s each on 16 vCPUs (AMD EPYC, Intel Xeon).", "r²SCAN+rVV10 relaxation of a slab in our DFT code, 3 runs (66 to 162 atoms): 38 to 361 s each on 16 vCPUs (AMD EPYC).", "r²SCAN+rVV10 single point of a slab in our DFT code, 3 runs (66 to 162 atoms): 19 to 83 s each on 16 vCPUs (AMD EPYC)."]}